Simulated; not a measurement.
{"material": "P2₁/c Ca₃WO₆(10-1) on P6₃/m Si₃N₄(10-10)", "family": "junctions of semiconductors and insulators", "design": {"substrate": "Si3N4", "film": "Ca3WO6", "fit": 1}, "method": "One abrupt interface between two stoichiometric slabs in vacuum, at 0 K, with the film strained to the substrate. Indices are on the axes of each space group's standard setting. Each crystal was relaxed beforehand in r²SCAN+rVV10 in VASP. The learned potential PET-MAD ranked its faces and endings, and with D3 chose the arrangement, and but for magnetic metals and some other magnets set the film's thinning and inner displacements and each slab's far face, which DFT holds as they are. r²SCAN+rVV10 in our DFT code (PAW, 480 eV, dipole correction) relaxed up to 6 Å on each side of the interface, and the same atoms of each slab alone, for up to three pairs of endings. The values are those of the pair with the highest work of separation less the cost of its two cuts, which is the potential's less what the bare slabs gain in DFT. Band edges are those of the unstrained bulk crystals in HSE06, plus any spin–orbit shift from r²SCAN in VASP, lined up by the atoms' potentials in each slab's middle, and followed to the interface along any field there.", "check_against_measurements": {"summary": "The valence offsets were compared with published measurements on 103 pairs, whatever face was measured, and the conduction offsets on 40, many of them derived from measured gaps. They were 0.91 and 0.93 eV off (root mean square). Half of the valence offsets were within 0.38 eV, but 19 missed by over 1 eV, and the worst by 3.9 eV. Sorted afterwards, those with a face that is said to be made neutral by a partly filled plane, or with a warning of a field, did no better than predicting no change, and those with a gap of over 6 eV were about 1.2 eV off. The work and the dipole are unchecked. About a fifth of the library was added after this comparison: most of its magnets, ordered alloys and semimetals, every crystal of over 24 atoms, and those with Pr, Nd or a noble gas.", "properties": {"valence offset": {"bar": "missed, with a mean error in a change of 0.92 eV, against a bar of 0.35 and 1.76 for predicting no change", "least_change_taken_as_resolved": "0.95 eV"}, "conduction offset": {"bar": "missed, with a mean error in a change of 0.70 eV, against a bar of 0.35 and 1.42 for predicting no change", "least_change_taken_as_resolved": "0.95 eV"}}}, "warnings": ["Nothing tests how far the two crystals would react in time, or whether this interface could be grown. Other faces, endings or oxygen contents can give very different values."], "caution": "Some of these results are doubtful; see the notes after them.", "substrate": {"formula": "Si3N4", "space_group": "P6_3/m", "lattice_lengths_A": [7.597, 7.597, 2.903], "face": "(10-10)", "cells_in_the_ending": 1, "outer_planes_before_relaxing": "Si, N₃ at 0.6 Å, Si at 1.1 Å, Si at 1.5 Å", "on_the_relaxed_bare_face": "each element's outermost atom lies at a depth of 0.0 Å for N and 0.1 Å for Si", "hse06_gap_eV": 5.79, "r2scan_rvv10_gap_without_spin_orbit_coupling_eV": 4.97, "spin_orbit_coupling_included": false, "bare_ionisation_energy_eV": 7.53, "bare_electron_affinity_eV": 1.74}, "film": {"formula": "Ca3WO6", "space_group": "P2_1/c", "lattice_lengths_A": [5.518, 5.811, 9.664], "face": "(10-1)", "cells_in_the_ending": 1, "outer_planes_before_relaxing": "O, O₂ at 0.8 Å, Ca₃W at 1.6 Å, O₂ at 2.3 Å (the cut goes through a plane of O₂, and leaves it partly filled, with O)", "on_the_relaxed_bare_face": "each element's outermost atom lies at a depth of 0.0 Å for O, 1.0 Å for Ca and 1.2 Å for W", "note": "The lattice lengths are the unstrained crystal's, and the bare levels the strained film's.", "hse06_gap_eV": 4.62, "r2scan_rvv10_gap_without_spin_orbit_coupling_eV": 3.63, "spin_orbit_coupling_included": true, "bare_ionisation_energy_eV": 6.9, "bare_electron_affinity_eV": 2.28}, "fit": "1 cell of Ca₃WO₆(10-1) on 2 of Si₃N₄(10-10), with [010] along [0001], in 44.1 Å² and 154 atoms; the film is strained by −0.1% and −4.7% in the plane and +1.8% along its normal", "values": {"valence_offset_eV": -1.95, "conduction_offset_eV": -3.12, "work_of_separation_J_per_m2": 2.87, "shortest_distance_across_A": 1.65, "interface_dipole_eV": -2.58, "alignment": "staggered (type II), with the lower conduction edge in Ca₃WO₆ and the higher valence edge in Si₃N₄"}, "standard_errors": {}, "definitions": {"valence_offset_eV": "The film's valence edge less the substrate's.", "conduction_offset_eV": "The film's conduction edge less the substrate's.", "work_of_separation_J_per_m2": "The energy to part the interface into two relaxed slabs, with the film still strained.", "shortest_distance_across_A": "The shortest distance between an atom of the substrate and one of the film.", "interface_dipole_eV": "How far joining raises the film's levels against the substrate's, from where a common vacuum level puts them."}, "search": ["the learned potential PET-MAD, with D3's dispersion, relaxed 32 placings of 2 pairs of endings, and has a work of separation of 2.92 J/m² for this one", "Si₃N₄ ends, before relaxing and in one cell of its face, in Si, N₃ at 0.6 Å, Si at 1.1 Å, Si at 1.5 Å", "Ca₃WO₆ ends, before relaxing and in one cell of its face, in O, O₂ at 0.8 Å, Ca₃W at 1.6 Å, O₂ at 2.3 Å (the cut goes through a plane of O₂, and leaves it partly filled, with O)"], "other_endings": ["in the same DFT with Ca₃WO₆ ending in O₂, O at 0.5 Å, Ca₃W at 1.2 Å, O₂ at 2.0 Å, which ranks 0.44 J/m² behind: valence offset −0.73 eV, conduction offset −1.90 eV, dipole −0.86 eV and work of separation 2.12 J/m², with a bare ionisation energy of 7.40 eV for Ca₃WO₆ and O–Si nearest across (its joined cell's furthest atom, of Ca, moved 1.89 Å; less sure, for states deep in a bare slab's gap and a rearranged joined cell)"], "bonding": "shortest distance across 1.65 Å (O–Si, the film's atom first); contacts within 1.17 times their covalent radii and 0.7 Å of both atoms' shortest: O–Si 4.5 per nm² at 1.65–1.68 Å, Ca–N 4.5 per nm² at 2.36–2.38 Å, Ca–Si 2.3 per nm² at 3.03 Å", "structure": {"cell_A": [[5.805, 0.0, 0.0], [0.0, 7.597, 0.0], [0.0, 0.0, 51.84]], "symbols": "Si N N N Si Si N N Si Si N N N Si Si N N N Si Si N N Si Si N N N Si Si N N N Si Si N N Si Si N N N Si Si N N N Si Si N N Si Si N N N Si Si N N N Si Si N N Si Si N N N Si Si N N N Si Si N N Si Si N N N Si O O O Ca Ca W Ca O O O O O O Ca Ca W Ca O O O O O O Ca Ca W Ca O O O O O O Ca Ca W Ca O O O O O O Ca Ca W Ca O O O O O O Ca Ca W Ca O O O O O O Ca Ca W Ca O O O", "substrate_atoms": 84, "positions_from_the_learned_potential_A": [[0.72, 7.37, 6.8], [2.18, 3.79, 6.62], [2.18, 6.57, 6.74], [0.73, 1.39, 6.93], [2.18, 2.33, 7.33], [2.18, 5.01, 7.7], [0.73, 5.27, 8.65], [2.18, 2.35, 9.09], [0.73, 2.41, 10.03], [0.72, 5.4, 10.39], [2.18, 6.23, 10.83], [0.73, 1.01, 11.05], [0.73, 3.8, 11.05], [2.18, 0.22, 11.54], [0.73, 3.58, 12.78], [2.18, 7.6, 13.26], [2.18, 2.78, 13.28], [0.73, 5.17, 13.48], [2.18, 6.0, 13.93], [2.18, 1.38, 14.3], [0.73, 1.41, 15.25], [2.18, 6.19, 15.65], [0.73, 6.22, 16.6], [0.73, 1.59, 16.97], [2.18, 2.43, 17.42], [0.73, 4.82, 17.62], [0.73, 0.0, 17.64], [2.18, 4.01, 18.12], [0.73, 7.38, 19.36], [2.18, 3.82, 19.83], [2.17, 6.58, 19.87], [0.73, 1.38, 20.01], [2.18, 2.22, 20.46], [2.17, 5.17, 20.91], [0.72, 5.19, 21.88], [2.18, 2.42, 22.16], [0.73, 2.36, 23.1], [0.73, 5.06, 23.64], [2.18, 5.91, 24.15], [0.74, 0.76, 23.83], [0.73, 3.53, 24.32], [2.17, 0.01, 24.41], [3.63, 7.37, 6.8], [5.08, 3.79, 6.62], [5.08, 6.57, 6.74], [3.63, 1.39, 6.93], [5.08, 2.33, 7.33], [5.08, 5.01, 7.7], [3.63, 5.27, 8.65], [5.08, 2.35, 9.09], [3.63, 2.41, 10.03], [3.63, 5.4, 10.39], [5.08, 6.23, 10.83], [3.63, 1.01, 11.05], [3.63, 3.8, 11.05], [5.08, 0.22, 11.54], [3.63, 3.58, 12.78], [5.08, 7.6, 13.26], [5.08, 2.78, 13.28], [3.63, 5.17, 13.48], [5.08, 6.0, 13.93], [5.08, 1.38, 14.3], [3.63, 1.41, 15.25], [5.08, 6.19, 15.65], [3.63, 6.22, 16.6], [3.63, 1.59, 16.97], [5.08, 2.43, 17.42], [3.63, 4.82, 17.62], [3.63, 0.0, 17.64], [5.08, 4.01, 18.12], [3.63, 7.38, 19.36], [5.08, 3.81, 19.83], [5.08, 6.58, 19.87], [3.63, 1.38, 20.0], [5.08, 2.21, 20.47], [5.09, 5.17, 20.9], [3.64, 5.22, 21.85], [5.08, 2.38, 22.17], [3.62, 2.37, 23.13], [3.64, 5.1, 23.59], [5.09, 5.95, 24.2], [3.58, 0.74, 23.79], [3.66, 3.59, 24.28], [5.06, 0.07, 24.3], [2.46, 1.23, 45.22], [5.27, 1.25, 44.62], [3.99, 6.56, 44.45], [1.12, 2.38, 43.67], [3.53, 4.61, 43.63], [3.64, 0.76, 43.97], [0.32, 6.69, 43.53], [3.36, 2.54, 43.14], [2.03, 0.28, 42.75], [1.51, 4.85, 42.75], [4.65, 0.36, 42.17], [4.84, 5.05, 41.87], [0.37, 2.74, 41.6], [3.28, 6.57, 41.05], [0.68, 0.7, 40.9], [0.67, 4.49, 40.98], [3.93, 2.48, 40.98], [1.04, 6.22, 40.31], [2.31, 3.97, 40.14], [2.57, 1.1, 39.7], [5.49, 4.08, 39.4], [5.22, 1.22, 39.1], [3.93, 6.53, 38.86], [1.06, 2.6, 38.24], [3.61, 4.47, 38.17], [3.61, 0.67, 38.17], [0.36, 6.34, 38.09], [3.29, 2.41, 37.47], [2.0, 0.13, 37.23], [1.73, 4.87, 36.93], [4.63, 0.26, 36.59], [4.91, 4.99, 36.29], [0.39, 2.72, 36.05], [3.26, 6.38, 35.43], [0.71, 0.66, 35.36], [0.71, 4.46, 35.36], [3.96, 2.52, 35.28], [1.03, 6.2, 34.67], [2.31, 3.91, 34.43], [2.59, 1.05, 34.12], [5.49, 4.04, 33.78], [5.22, 1.18, 33.48], [3.93, 6.5, 33.24], [1.06, 2.57, 32.62], [3.61, 4.44, 32.55], [3.61, 0.64, 32.55], [0.36, 6.31, 32.47], [3.29, 2.38, 31.86], [2.0, 0.1, 31.62], [1.73, 4.83, 31.31], [4.66, 0.16, 31.03], [4.91, 4.84, 30.53], [0.47, 2.7, 30.35], [3.27, 6.26, 29.86], [0.71, 0.62, 29.86], [0.8, 4.4, 29.64], [3.99, 2.67, 29.75], [0.97, 6.21, 29.06], [2.46, 4.07, 28.83], [2.73, 0.78, 28.9], [5.72, 4.05, 27.88], [5.19, 1.29, 28.15], [3.91, 6.39, 27.56], [0.74, 2.26, 26.33], [3.66, 4.32, 26.57], [3.66, 0.66, 27.36], [0.4, 6.22, 26.94], [3.03, 2.27, 26.76], [2.09, 0.07, 26.08], [5.08, 0.41, 25.9]], "relaxed_positions_A": [[0.72, 7.37, 6.8], [2.18, 3.79, 6.62], [2.18, 6.57, 6.74], [0.73, 1.39, 6.93], [2.18, 2.33, 7.33], [2.18, 5.01, 7.7], [0.73, 5.27, 8.65], [2.18, 2.35, 9.09], [0.73, 2.41, 10.03], [0.72, 5.4, 10.39], [2.18, 6.23, 10.83], [0.73, 1.01, 11.05], [0.73, 3.8, 11.05], [2.18, 0.22, 11.54], [0.73, 3.58, 12.78], [2.18, 7.6, 13.26], [2.18, 2.78, 13.28], [0.73, 5.17, 13.48], [2.18, 6.0, 13.93], [2.18, 1.38, 14.3], [0.73, 1.41, 15.25], [2.18, 6.19, 15.65], [0.73, 6.22, 16.6], [0.73, 1.59, 16.97], [2.18, 2.43, 17.42], [0.73, 4.82, 17.62], [0.73, 0.0, 17.64], [2.18, 4.01, 18.12], [0.73, 7.38, 19.36], [2.18, 3.82, 19.83], [2.17, 6.58, 19.88], [0.73, 1.39, 20.0], [2.18, 2.22, 20.46], [2.17, 5.18, 20.91], [0.72, 5.19, 21.9], [2.17, 2.41, 22.16], [0.73, 2.36, 23.1], [0.73, 5.05, 23.66], [2.18, 5.9, 24.19], [0.74, 0.75, 23.84], [0.73, 3.52, 24.33], [2.17, -0.0, 24.42], [3.63, 7.37, 6.8], [5.08, 3.79, 6.62], [5.08, 6.57, 6.74], [3.63, 1.39, 6.93], [5.08, 2.33, 7.33], [5.08, 5.01, 7.7], [3.63, 5.27, 8.65], [5.08, 2.35, 9.09], [3.63, 2.41, 10.03], [3.63, 5.4, 10.39], [5.08, 6.23, 10.83], [3.63, 1.01, 11.05], [3.63, 3.8, 11.05], [5.08, 0.22, 11.54], [3.63, 3.58, 12.78], [5.08, 7.6, 13.26], [5.08, 2.78, 13.28], [3.63, 5.17, 13.48], [5.08, 6.0, 13.93], [5.08, 1.38, 14.3], [3.63, 1.41, 15.25], [5.08, 6.19, 15.65], [3.63, 6.22, 16.6], [3.63, 1.59, 16.97], [5.08, 2.43, 17.42], [3.63, 4.82, 17.62], [3.63, 0.0, 17.64], [5.08, 4.01, 18.12], [3.63, 7.38, 19.36], [5.08, 3.82, 19.83], [5.08, 6.58, 19.88], [3.63, 1.38, 20.0], [5.08, 2.21, 20.47], [5.09, 5.18, 20.91], [3.63, 5.22, 21.87], [5.08, 2.37, 22.17], [3.62, 2.36, 23.13], [3.64, 5.09, 23.6], [5.09, 5.93, 24.23], [3.58, 0.73, 23.79], [3.66, 3.57, 24.27], [5.05, 0.05, 24.31], [2.47, 1.24, 45.23], [5.28, 1.26, 44.64], [4.0, 6.57, 44.46], [1.13, 2.38, 43.69], [3.54, 4.62, 43.64], [3.65, 0.77, 43.99], [0.33, 6.7, 43.55], [3.37, 2.54, 43.16], [2.04, 0.28, 42.76], [1.53, 4.86, 42.76], [4.66, 0.37, 42.19], [4.85, 5.05, 41.88], [0.38, 2.75, 41.62], [3.29, 6.57, 41.07], [0.69, 0.7, 40.92], [0.69, 4.49, 40.99], [3.94, 2.49, 40.99], [1.05, 6.23, 40.33], [2.32, 3.98, 40.16], [2.58, 1.11, 39.72], [5.51, 4.08, 39.42], [5.23, 1.22, 39.11], [3.94, 6.53, 38.87], [1.07, 2.61, 38.26], [3.62, 4.48, 38.18], [3.62, 0.68, 38.18], [0.37, 6.34, 38.11], [3.3, 2.42, 37.49], [2.02, 0.13, 37.25], [1.74, 4.87, 36.94], [4.64, 0.27, 36.61], [4.92, 5.0, 36.3], [0.4, 2.72, 36.06], [3.27, 6.39, 35.45], [0.72, 0.66, 35.37], [0.72, 4.46, 35.37], [3.97, 2.53, 35.3], [1.04, 6.2, 34.68], [2.32, 3.92, 34.44], [2.6, 1.06, 34.14], [5.51, 4.05, 33.8], [5.23, 1.19, 33.5], [3.94, 6.5, 33.26], [1.07, 2.57, 32.64], [3.62, 4.44, 32.57], [3.62, 0.64, 32.57], [0.37, 6.31, 32.49], [3.3, 2.38, 31.87], [2.02, 0.1, 31.64], [1.74, 4.84, 31.33], [4.68, 0.17, 31.06], [4.92, 4.85, 30.59], [0.47, 2.71, 30.39], [3.28, 6.25, 29.87], [0.72, 0.63, 29.86], [0.8, 4.4, 29.65], [4.0, 2.67, 29.75], [0.96, 6.21, 29.08], [2.47, 4.08, 28.86], [2.76, 0.78, 28.94], [5.71, 4.05, 27.92], [5.2, 1.28, 28.15], [3.89, 6.38, 27.58], [0.73, 2.25, 26.32], [3.62, 4.33, 26.53], [3.66, 0.66, 27.37], [0.39, 6.21, 26.95], [3.02, 2.27, 26.79], [2.1, 0.09, 26.1], [5.07, 0.4, 25.92]], "largest_force_eV_per_A": 0.078}, "notes_on_the_results": {"warnings": ["The slab of Si₃N₄ carries a field, by which its levels are put 0.15 eV higher at the interface than in its middle. The values are less sure for that.", "Alone, the slab of Si₃N₄ has states deep in its gap, as a face that isn't fully reconstructed does. Its bare levels, the dipole and the work may therefore be far from a real surface's, and so may the line-up where the crystals hardly bond.", "Ca₃WO₆'s bare levels, and so the dipole, are those of its partly filled plane, and may be far from a real surface's. So may the line-up, where the crystals hardly bond."]}, "run_times": ["structure search with the learned potential PET-MAD and D3 (154 atoms): 605 s on 16 vCPUs (AMD EPYC).", "r²SCAN+rVV10 potentials and edges of a bulk crystal in our DFT code, 2 runs (14 to 20 atoms): 7 to 10 s each on 16 vCPUs (AMD EPYC, Intel Xeon).", "HSE06 band edges of a bulk crystal in our DFT code (14 atoms): 12 s on 16 vCPUs (AMD EPYC).", "HSE06 band edges of a bulk crystal in our DFT code (20 atoms): 14 s on 60 vCPUs (Intel Xeon).", "r²SCAN+rVV10 relaxation of a slab in our DFT code, 5 runs (70 to 154 atoms): 78 to 417 s each on 16 vCPUs (AMD EPYC).", "r²SCAN+rVV10 single point of a slab in our DFT code, 5 runs (70 to 154 atoms): 28 to 192 s each on 16 vCPUs (AMD EPYC, Intel Xeon)."]}